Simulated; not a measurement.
{"formula": "Cs2PoI4", "space_group": "I4/mmm", "property": "effective masses", "method": {"name": "r²SCAN+rVV10 without spin–orbit coupling or phonons, as the bare bands' conductivity masses, averaged over each edge's carriers at 300 K", "program": "The DFT code and BoltzTraP2 26.3.1"}, "notes": ["A carrier's mass is the harmonic mean over directions.", "The distance to the next band is the least at one k-point, among the states within 0.1 eV of the edge.", "Spin–orbit coupling on its heavy atoms can change the masses markedly.", "Coordinates of k are in the reciprocal axes of the conventional cell.", "The remaining notes are on the crystal's structure and ground state.", "Rough estimates, from structures that learned potentials relaxed, put some other structures of this formula higher, and DFT didn't calculate them.", "Nearly all the compounds of Po from which the hull is built are copies of like elements' compounds, so a missing competing phase is likelier than usual."], "caution": "Some of these results are doubtful; see the notes after them.", "values": {"electron_mass_mₑ": 0.57, "electron_masses_by_direction_mₑ": {"in the ab plane": 0.38, "along c": 18}, "electron_density_of_states_mass_mₑ": 2.5, "effective_density_of_conduction_states_at_300_K_per_cm3": 1e+20, "conduction_bottom_at": "near k = (0.51, 0, 0)", "distance_to_the_next_conduction_band_eV": 0.73, "hole_mass_mₑ": 6.1, "hole_masses_by_direction_mₑ": {"in the ab plane": 4.4, "along c": 30}, "hole_density_of_states_mass_mₑ": 8.5, "effective_density_of_valence_states_at_300_K_per_cm3": 6.3e+20, "valence_top_at": "zone-boundary point k = (0.5, 0.5, 0.5)", "distance_to_the_next_valence_band_eV": 0.89}, "structure": {"cell": {"a": 8.546, "c": 9.787}, "sites": [["Cs", "4d", 0, 0.5, 0.25], ["Po", "2a", 0, 0, 0], ["I", "8h", 0.2524, 0.2524, 0]], "relaxed_in": "r²SCAN+rVV10", "starting_structure": "a guess, made by putting other elements into another crystal's structure, with its cell estimated from like compounds, by learned potentials and a fit to DFT's volumes"}, "ground_state": {"method": "r²SCAN+rVV10", "program": "dft", "energy_above_hull_meV_per_atom": 47, "magnetic_order": "none"}, "notes_on_the_results": {"notes": ["The remaining notes are on the crystal's structure and ground state.", "Spin–orbit coupling narrows the gap in r²SCAN+rVV10 little, if at all. In our tests on such compounds of Pb, Bi or Po, that gap was typically 20 to 30% narrower than HSE06's, which may itself be too wide."], "on_the_method": {"known_error": "We have no test on bands as narrow as its holes', whose masses depend strongly on the functional, and whose real carriers often hop as small polarons, while in our tests the electrons' masses of 12 semiconductors were 8% off HSE06's."}}, "run_times": {"this_property": ["r²SCAN+rVV10 single point with band energies (7 atoms, 3×3×3 k-mesh, bands at 27 k-points): 24 s on 4 vCPUs (Intel Xeon).", "r²SCAN+rVV10 single point with band energies, 5 runs (7 atoms, 3×3×3 k-mesh): from 13 s (bands at 320 k-points) to 34 s (bands at 253 k-points) on 16 vCPUs, summing to 2.1 min.", "BoltzTraP2, band interpolation and Boltzmann transport (7 atoms, 3 bands, 660 irreducible k-points): 14 s on 4 vCPUs (AMD EPYC).", "Together these used 37 vCPU-minutes."]}}